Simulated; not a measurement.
{"series": "Reactions of SiHCl(CH3)2 in the gas: exchange at Si–CH3", "what_changes": "the other molecule", "about": "These values are gathered from the members' own records, and the series may have further members that aren't given here. A pair of members is compared in the methods that have both. The methods disagree on it if two put it in opposite orders, each by more than any stated margin, and it's otherwise too close to tell if one is within that margin. Signs are counted likewise. A percentage is null where the mean size is within the margin. Agreement between methods doesn't show that they're right.", "quantities": [{"quantity": "the reaction's enthalpy at 298 K, in kJ/mol", "methods_and_checks": ["Single points in def2-TZVPD in PySCF, on ωB97X-D3(BJ) structures (or in a few cases ωB97X-V's) that the learned potential OrbMol-v2 proposed, with harmonic thermal terms. Each is one reaction of free molecules in the gas, which was listed by rule, and the pair may react faster in another way. Against measurements on small molecules, ωB97M-V missed three of our five marks. Its reaction enthalpies are off by 7 kJ/mol on average (8%) in 27 cases with no transition metal, which passed, and by 20 (24%) in 14 with one, which missed. Its 16 rates of abstraction are off threefold on average, which passed. Its 12 other rates are off twentyfold, and their changes between like cases by 106%, which missed. The worst are its only two of transition metals: Ti(NMe2)4 with NH3 is ten million times too slow, for no known reason, and Fe(CO)4 with H2, which changes spin, 20,000 times too fast. Its 20 activation energies are off by 7 kJ/mol (42%), which missed. In that order CCSD(T), which lacks that Ti case, is off by 6%, 16%, elevenfold, eightfold and 21%. Four more cases have no calculated rate. Nearly all the rates are of silanes and germanes, and none is of Mo, W, Ru, Rh or Ir, nor of an exchange between centres, a silylation, an addition to an oxo or a transfer of O."], "members": [{"member": "SiHCl(CH3)2 + AlH3 → SiH2ClCH3 + AlH2(CH3)", "ωB97M-V": 8.5, "PW6B95-D3(BJ)": 6.6, "PBE0-D3(BJ)": 8.0, "r²SCAN-D4": 6.6}, {"member": "SiHCl(CH3)2 + BH3 → SiH2ClCH3 + BH2CH3", "ωB97M-V": -3.2, "PW6B95-D3(BJ)": -6.2, "PBE0-D3(BJ)": -6.1, "r²SCAN-D4": -6.0}, {"member": "SiHCl(CH3)2 + H2 → SiH2ClCH3 + CH4", "ωB97M-V": -4.4, "PW6B95-D3(BJ)": -7.7, "PBE0-D3(BJ)": -5.3, "r²SCAN-D4": -2.8}, {"member": "SiHCl(CH3)2 + HCl → SiHCl2CH3 + CH4", "ωB97M-V": -94.1, "PW6B95-D3(BJ)": -98.1, "PBE0-D3(BJ)": -93.3, "r²SCAN-D4": -97.7}, {"member": "SiHCl(CH3)2 + SiH4 → SiH2ClCH3 + SiH3CH3", "ωB97M-V": 12.3, "PW6B95-D3(BJ)": 10.9, "PBE0-D3(BJ)": 11.5, "r²SCAN-D4": 12.1}], "agreement": {"margin": 4.0, "all methods": {"on_each_member's_sign": {"agree": 3, "disagree": 0, "too_close_to_tell": 2}, "on_each_pair's_order": {"agree": 8, "disagree": 0, "too_close_to_tell": 2}}, "PW6B95-D3(BJ) against ωB97M-V": {"on_each_member's_sign": {"agree": 4, "disagree": 0, "too_close_to_tell": 1}, "on_each_pair's_order": {"agree": 8, "disagree": 0, "too_close_to_tell": 2}, "mean_difference": -2.72, "mean_absolute_difference_as_percent_of_the_mean_size": 11.1, "mean_absolute_difference_in_changes_between_members_as_percent_of_their_mean_size": 2.9}, "PBE0-D3(BJ) against ωB97M-V": {"on_each_member's_sign": {"agree": 4, "disagree": 0, "too_close_to_tell": 1}, "on_each_pair's_order": {"agree": 8, "disagree": 0, "too_close_to_tell": 2}, "mean_difference": -0.86, "mean_absolute_difference_as_percent_of_the_mean_size": 4.8, "mean_absolute_difference_in_changes_between_members_as_percent_of_their_mean_size": 3.5}, "r²SCAN-D4 against ωB97M-V": {"on_each_member's_sign": {"agree": 3, "disagree": 0, "too_close_to_tell": 2}, "on_each_pair's_order": {"agree": 8, "disagree": 0, "too_close_to_tell": 2}, "mean_difference": -1.38, "mean_absolute_difference_as_percent_of_the_mean_size": 8.2, "mean_absolute_difference_in_changes_between_members_as_percent_of_their_mean_size": 5.8}}}, {"quantity": "the enthalpy of the fastest path's highest saddle over the free reactants at 298 K, in kJ/mol", "methods_and_checks": ["Single points in def2-TZVPD in PySCF, on ωB97X-D3(BJ) structures (or in a few cases ωB97X-V's) that the learned potential OrbMol-v2 proposed, with harmonic thermal terms. Each is one reaction of free molecules in the gas, which was listed by rule, and the pair may react faster in another way. Against measurements on small molecules, ωB97M-V missed three of our five marks. Its reaction enthalpies are off by 7 kJ/mol on average (8%) in 27 cases with no transition metal, which passed, and by 20 (24%) in 14 with one, which missed. Its 16 rates of abstraction are off threefold on average, which passed. Its 12 other rates are off twentyfold, and their changes between like cases by 106%, which missed. The worst are its only two of transition metals: Ti(NMe2)4 with NH3 is ten million times too slow, for no known reason, and Fe(CO)4 with H2, which changes spin, 20,000 times too fast. Its 20 activation energies are off by 7 kJ/mol (42%), which missed. In that order CCSD(T), which lacks that Ti case, is off by 6%, 16%, elevenfold, eightfold and 21%. Four more cases have no calculated rate. Nearly all the rates are of silanes and germanes, and none is of Mo, W, Ru, Rh or Ir, nor of an exchange between centres, a silylation, an addition to an oxo or a transfer of O."], "members": [{"member": "SiHCl(CH3)2 + AlH3 → SiH2ClCH3 + AlH2(CH3)", "ωB97M-V": 81.2, "PW6B95-D3(BJ)": 68.5, "PBE0-D3(BJ)": 63.9, "r²SCAN-D4": 63.8}, {"member": "SiHCl(CH3)2 + BH3 → SiH2ClCH3 + BH2CH3", "ωB97M-V": 51.2, "PW6B95-D3(BJ)": 38.2, "PBE0-D3(BJ)": 29.1, "r²SCAN-D4": 34.2}, {"member": "SiHCl(CH3)2 + H2 → SiH2ClCH3 + CH4", "ωB97M-V": 280.3, "PW6B95-D3(BJ)": 273.7, "PBE0-D3(BJ)": 260.5, "r²SCAN-D4": 262.7}, {"member": "SiHCl(CH3)2 + HCl → SiHCl2CH3 + CH4", "ωB97M-V": 152.0, "PW6B95-D3(BJ)": 145.5, "PBE0-D3(BJ)": 136.6, "r²SCAN-D4": 134.6}, {"member": "SiHCl(CH3)2 + SiH4 → SiH2ClCH3 + SiH3CH3", "ωB97M-V": 271.7, "PW6B95-D3(BJ)": 259.1, "PBE0-D3(BJ)": 254.1, "r²SCAN-D4": 261.2}], "agreement": {"margin": 4.0, "all methods": {"on_each_member's_sign": {"agree": 5, "disagree": 0}, "on_each_pair's_order": {"agree": 9, "disagree": 0, "too_close_to_tell": 1}}, "PW6B95-D3(BJ) against ωB97M-V": {"on_each_member's_sign": {"agree": 5, "disagree": 0}, "on_each_pair's_order": {"agree": 10, "disagree": 0}, "mean_difference": -10.3, "mean_absolute_difference_as_percent_of_the_mean_size": 6.1, "mean_absolute_difference_in_changes_between_members_as_percent_of_their_mean_size": 2.9}, "PBE0-D3(BJ) against ωB97M-V": {"on_each_member's_sign": {"agree": 5, "disagree": 0}, "on_each_pair's_order": {"agree": 10, "disagree": 0}, "mean_difference": -18.4, "mean_absolute_difference_as_percent_of_the_mean_size": 11.0, "mean_absolute_difference_in_changes_between_members_as_percent_of_their_mean_size": 2.5}, "r²SCAN-D4 against ωB97M-V": {"on_each_member's_sign": {"agree": 5, "disagree": 0}, "on_each_pair's_order": {"agree": 9, "disagree": 0, "too_close_to_tell": 1}, "mean_difference": -16.0, "mean_absolute_difference_as_percent_of_the_mean_size": 9.6, "mean_absolute_difference_in_changes_between_members_as_percent_of_their_mean_size": 2.3}}}]}